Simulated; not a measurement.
{"formula": "Ti6Al2N", "space_group": "P-3m1", "property": "orbital make-up of the electronic states", "method": {"name": "r²SCAN, with Löwdin's projections of the states", "program": "our DFT code", "known_error": "In our tests on 61 crystals, our DFT code and VASP agreed within 0.05 eV on a centre and 1 point on a share nine times in ten, but another choice of orbitals often changes a share by 10 to 60% of itself, and typically moves a centre by 0.1 eV, or by 0.3 for an early metal's d and 0.7 for a metal's p."}, "notes": ["Our DFT code projects the states on free atoms' orbitals, made orthogonal by Löwdin's method, and our own script averages over energy, so counts and shares are approximate.", "A shell's centre is the mean energy of the middle 80% of its filled states, over all its element's atoms, and its marks are the means around their 10% and 90% points. Its count includes its share of the bonds, so a formally empty shell has one too.", "What a shell has below the lowest energy that is counted, as in the 2s bands of N, O and F, is left out, so its count can be short.", "Energies are from the Fermi level, and states are counted down to −12 eV. A shell may have gaps between its marks, so its centre is a mean and needn't be a level. Weight in a distant band can pull a mark far out, and the centre too.", "Densities of states are of both spins, and are converged to about 5%, except beside narrow peaks and in dips. Those at the Fermi level are averaged over about 0.1 eV, so beside a steep edge they take in its tail.", "The rest of the states lies in shells that aren't named, such as most elements' outer s, or in no orbital, as between the atoms. Most metals' empty p shells aren't projected on, so their neighbours' counts and shares take in part of that weight."], "caution": "The crystal's structure or ground state is in some doubt; see the notes after the results.", "structure": {"cell": {"a": 5.778, "c": 4.707}, "sites": [["Ti", "6i", 0.168, 0.832, 0.2559], ["Al", "2d", "1/3", "2/3", 0.7551], ["N", "1a", 0, 0, 0]], "relaxed_in": "r²SCAN", "starting_structure": "a guess, made by putting other elements into another crystal's structure, and relaxing or resizing it with learned potentials"}, "values": {"filled_shells": {"Ti 3d": {"electrons_per_atom": 2.9, "centre_eV": -1.55, "lower_mark_eV": -4.7, "upper_mark_eV": -0.3}, "Al 3p": {"electrons_per_atom": 2.7, "centre_eV": -2.34, "lower_mark_eV": -4.5, "upper_mark_eV": -1.1}, "N 2p": {"electrons_per_atom": 4.1, "centre_eV": -5.36, "lower_mark_eV": -6.1, "upper_mark_eV": -3.5}}, "states_at_the_fermi_level_per_eV_per_atom": 0.39, "mean_states_per_eV_per_atom_in_ranges_from_the_fermi_level": {"−1.5 to 0 eV": 0.81, "−0.3 to 0 eV": 0.68, "0 to 0.3 eV": 0.93, "0 to 1.5 eV": 0.89}, "shares_at_the_fermi_level_percent": {"Ti 3d": 86, "Al 3p": 6, "N 2p": 1, "the rest": 7}, "states_at_the_fermi_level_per_eV_per_atom_of_its_element": {"Ti 3d": 0.51, "Al 3p": 0.1, "N 2p": 0.03}}, "ground_state": {"method": "r²SCAN", "program": "our DFT code", "energy_above_hull_meV_per_atom": 8, "magnetic_order": "antiferromagnetic", "kind_of_order_is_decided_in_this_method": false}, "notes_on_the_results": {"notes": ["Within 1.5 eV of the Fermi level the density of states, per eV and atom and averaged over about 0.1 eV, is highest (1.22) at +0.25 eV. Within 1.5 eV of the Fermi level it is lowest (0.39) at the Fermi level.", "The remaining notes are on the crystal's structure and ground state.", "The magnetic order is undecided, since the lowest states are too close to rank with confidence. Only some starts reach its moments, and DFT often gives such a metal moments that the real one lacks, so this one's may not be real."]}, "run_times": {"this_property": ["Our DFT code, r²SCAN single point with density of states (18 atoms, 196 k-points, 1,183-point k-mesh for the density of states, spin-polarised): 28 s on 16 vCPUs (AMD EPYC)."]}}